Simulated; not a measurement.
{"formula": "Sc4SeS3", "space_group": "P6_3/mmc", "property": "orbital make-up of the electronic states", "method": {"name": "r²SCAN, with Löwdin's projections of the states", "program": "our DFT code", "known_error": "In our tests on 61 crystals, our DFT code and VASP agreed within 0.05 eV on a centre and 1 point on a share nine times in ten, but another choice of orbitals often changes a share by 10 to 60% of itself, and typically moves a centre by 0.1 eV, or by 0.3 for an early metal's d and 0.7 for a metal's p."}, "notes": ["Our DFT code projects the states on free atoms' orbitals, made orthogonal by Löwdin's method, and our own script averages over energy, so counts and shares are approximate.", "A shell's centre is the mean energy of the middle 80% of its filled states, over all its element's atoms, and its marks are the means around their 10% and 90% points. Its count includes its share of the bonds, so a formally empty shell has one too.", "Energies are from the Fermi level, and states are counted down to −17 eV. A shell may have gaps between its marks, so its centre is a mean and needn't be a level. Weight in a distant band can pull a mark far out, and the centre too.", "Densities of states are of both spins, and are converged to about 5%, except beside narrow peaks and in dips. Those at the Fermi level are averaged over about 0.1 eV, so beside a steep edge they take in its tail.", "The rest of the states lies in shells that aren't named, such as most elements' outer s, or in no orbital, as between the atoms. Most metals' empty p shells aren't projected on, so their neighbours' counts and shares take in part of that weight.", "The d shell of Sc is wide enough to take in part of the neighbours' states, so its weight in the filled states and at the Fermi level can be too high.", "These states are calculated without spin–orbit coupling, which would split Se 4p."], "caution": "The crystal's structure or ground state is in some doubt; see the notes after the results.", "values": {"filled_shells": {"Sc 3d": {"electrons_per_atom": 2.0, "centre_eV": -3.45, "lower_mark_eV": null, "upper_mark_eV": -0.3}, "Se 4p": {"electrons_per_atom": 4.8, "centre_eV": -4.74, "lower_mark_eV": -6.4, "upper_mark_eV": -3.4}, "S 3p": {"electrons_per_atom": 4.8, "centre_eV": -5.7, "lower_mark_eV": -7.0, "upper_mark_eV": -4.5}}, "states_at_the_fermi_level_per_eV_per_atom": 0.42, "mean_states_per_eV_per_atom_in_ranges_from_the_fermi_level": {"−1.5 to 0 eV": 0.31, "−0.3 to 0 eV": 0.39, "0 to 0.3 eV": 0.44, "0 to 1.5 eV": 0.87}, "shares_at_the_fermi_level_percent": {"Sc 3d": 88, "S 3p": 4, "Se 4p": 1, "the rest": 7}, "states_at_the_fermi_level_per_eV_per_atom_of_its_element": {"Sc 3d": 0.74, "Se 4p": 0.042, "S 3p": 0.043}}, "structure": {"cell": {"a": 3.701, "c": 24.694}, "sites": [["Sc", "4e", 0, 0, 0.1785], ["Sc", "4f", "1/3", "2/3", 0.0642], ["Se", "2c", "1/3", "2/3", 0.25], ["S", "2a", 0, 0, 0], ["S", "4f", "1/3", "2/3", 0.6216]], "relaxed_in": "r²SCAN", "starting_structure": "a guess, made by putting other elements into another crystal's structure, and relaxing or resizing it with learned potentials"}, "ground_state": {"method": "r²SCAN", "program": "our DFT code", "energy_above_hull_meV_per_atom": 12, "magnetic_order": "none"}, "notes_on_the_results": {"notes": ["Part of Sc 3d lies far down, among the s bands, which pull its lower mark down to −9.7 eV, so that isn't given as a value.", "Within 1.5 eV of the Fermi level the density of states, per eV and atom and averaged over about 0.1 eV, is highest (1.49) at the upper end of that range. Within 1.5 eV of the Fermi level it is lowest (0.12) at the lower end of that range.", "The remaining notes are on the crystal's structure and ground state.", "Learned potentials relaxed some other structures of this formula and put them higher, and DFT didn't calculate them, so one may still be lower."]}, "run_times": {"this_property": ["Our DFT code, r²SCAN single point with density of states (16 atoms, 363 k-points, 1,200-point k-mesh for the density of states): 38 s on 16 vCPUs (Intel Xeon)."]}}